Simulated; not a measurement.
{"material": "C2/c Nb₂O₅(001) on F-43m AlAs(110)", "family": "junctions of semiconductors and insulators", "design": {"substrate": "AlAs", "film": "Nb2O5", "fit": 1}, "method": "One abrupt interface between two stoichiometric slabs in vacuum, at 0 K, with the film strained to the substrate. Indices are on the axes of each space group's standard setting. Each crystal was relaxed beforehand in r²SCAN+rVV10 in VASP. The learned potential PET-MAD ranked its faces and endings, and with D3 chose the arrangement, and but for magnetic metals and some other magnets set the film's thinning and inner displacements and each slab's far face, which DFT holds as they are. r²SCAN+rVV10 in our DFT code (PAW, 480 eV, dipole correction) relaxed up to 6 Å on each side of the interface, and the same atoms of each slab alone, for up to three pairs of endings. The values are those of the pair with the highest work of separation less the cost of its two cuts, which is the potential's less what the bare slabs gain in DFT. Band edges are those of the unstrained bulk crystals in HSE06, plus any spin–orbit shift from r²SCAN in VASP, lined up by the atoms' potentials in each slab's middle, and followed to the interface along any field there.", "check_against_measurements": {"summary": "The valence offsets were compared with published measurements on 103 pairs, whatever face was measured, and the conduction offsets on 40, many of them derived from measured gaps. They were 0.91 and 0.93 eV off (root mean square). Half of the valence offsets were within 0.38 eV, but 19 missed by over 1 eV, and the worst by 3.9 eV. Sorted afterwards, those with a face that is said to be made neutral by a partly filled plane, or with a warning of a field, did no better than predicting no change, and those with a gap of over 6 eV were about 1.2 eV off. The work and the dipole are unchecked. About a fifth of the library was added after this comparison: most of its magnets, ordered alloys and semimetals, every crystal of over 24 atoms, and those with Pr, Nd or a noble gas.", "properties": {"valence offset": {"bar": "missed, with a mean error in a change of 0.92 eV, against a bar of 0.35 and 1.76 for predicting no change", "least_change_taken_as_resolved": "0.95 eV"}, "conduction offset": {"bar": "missed, with a mean error in a change of 0.70 eV, against a bar of 0.35 and 1.42 for predicting no change", "least_change_taken_as_resolved": "0.95 eV"}}}, "known_limit": "Our DFT code often warns that a k-mesh, which is shifted off Γ, lacks the crystal's symmetry. For 107 bulk crystals with that warning, the HSE06 gaps were within 0.1 eV of VASP's. Its effect on the slabs is untested.", "warnings": ["Nothing tests how far the two crystals would react in time, or whether this interface could be grown. Other faces, endings or oxygen contents can give very different values."], "caution": "Some of these results are doubtful; see the notes after them.", "substrate": {"formula": "AlAs", "space_group": "F-43m", "lattice_lengths_A": [5.667, 5.667, 5.667], "face": "(110)", "cells_in_the_ending": 1, "outer_planes_before_relaxing": "AlAs, AlAs at 2.0 Å", "on_the_relaxed_bare_face": "each element's outermost atom lies at a depth of 0.0 Å for As and 0.7 Å for Al", "hse06_gap_eV": 1.98, "r2scan_rvv10_gap_without_spin_orbit_coupling_eV": 1.76, "spin_orbit_coupling_included": true, "bare_ionisation_energy_eV": 5.74, "bare_electron_affinity_eV": 3.76}, "film": {"formula": "Nb2O5", "space_group": "C2/c", "lattice_lengths_A": [12.77, 4.868, 5.545], "face": "(001)", "cells_in_the_ending": 1, "outer_planes_before_relaxing": "O, O at 0.9 Å, Nb₂O at 1.5 Å, O at 2.2 Å", "on_the_relaxed_bare_face": "each element's outermost atom lies at a depth of 0.0 Å for O and 1.4 Å for Nb", "note": "The lattice lengths are the unstrained crystal's, and the bare levels the strained film's.", "hse06_gap_eV": 4.11, "r2scan_rvv10_gap_without_spin_orbit_coupling_eV": 3.09, "spin_orbit_coupling_included": true, "bare_ionisation_energy_eV": 8.75, "bare_electron_affinity_eV": 4.64}, "fit": "3 cells of Nb₂O₅(001) on 4 of AlAs(110), with [1-10] along [1-1-2], in 90.8 Å² and 219 atoms; the film is strained by +2.5% and −5.0% in the plane and +1.5% along its normal", "values": {"valence_offset_eV": -2.75, "conduction_offset_eV": -0.62, "work_of_separation_J_per_m2": 1.16, "shortest_distance_across_A": 1.75, "interface_dipole_eV": 0.26, "alignment": "staggered (type II), with the lower conduction edge in Nb₂O₅ and the higher valence edge in AlAs"}, "standard_errors": {}, "definitions": {"valence_offset_eV": "The film's valence edge less the substrate's.", "conduction_offset_eV": "The film's conduction edge less the substrate's.", "work_of_separation_J_per_m2": "The energy to part the interface into two relaxed slabs, with the film still strained.", "shortest_distance_across_A": "The shortest distance between an atom of the substrate and one of the film.", "interface_dipole_eV": "How far joining raises the film's levels against the substrate's, from where a common vacuum level puts them."}, "search": ["the learned potential PET-MAD, with D3's dispersion, relaxed 32 placings, and has a work of separation of 1.23 J/m² for this one", "AlAs ends, before relaxing and in one cell of its face, in AlAs, AlAs at 2.0 Å", "Nb₂O₅ ends, before relaxing and in one cell of its face, in O, O at 0.9 Å, Nb₂O at 1.5 Å, O at 2.2 Å"], "other_endings": [], "bonding": "shortest distance across 1.75 Å (O–Al, the film's atom first); contacts within 1.17 times their covalent radii and 0.7 Å of both atoms' shortest: O–Al 4.4 per nm² at 1.75–1.80 Å, Nb–As 4.4 per nm² at 2.69–2.89 Å", "structure": {"cell_A": [[4.007, 5.667, 0.0], [-12.022, 5.667, 0.0], [0.0, 0.0, 50.4]], "symbols": "Al As Al As Al As Al As Al As Al As Al As Al As Al As Al As Al As Al As Al As Al As Al As Al As Al As Al As Al As Al As Al As Al As Al As Al As Al As Al As Al As Al As Al As Al As Al As Al As Al As Al As Al As Al As O O Nb O Nb O O O O Nb O Nb O O O O Nb O Nb O O O O Nb O Nb O O O O Nb O Nb O O O O Nb O Nb O O O O Nb O Nb O O O O Nb O Nb O O O O Nb O Nb O O O O Nb O Nb O O O O Nb O Nb O O O O Nb O Nb O O O O Nb O Nb O O O O Nb O Nb O O O O Nb O Nb O O O O Nb O Nb O O O O Nb O Nb O O O O Nb O Nb O O O O Nb O Nb O O O O Nb O Nb O O O O Nb O Nb O O", "substrate_atoms": 72, "positions_from_the_learned_potential_A": [[-8.02, 5.24, 7.46], [-6.01, 9.75, 6.78], [-6.01, 8.52, 8.9], [-8.02, 7.09, 9.01], [-8.01, 5.65, 11.02], [-6.01, 9.89, 10.98], [-6.01, 8.5, 13.0], [-8.01, 7.08, 13.0], [-8.01, 5.67, 15.0], [-6.01, 9.92, 15.0], [-6.01, 8.5, 17.01], [-8.01, 7.08, 17.01], [-8.01, 5.6, 18.96], [-6.04, 9.91, 18.99], [-6.06, 8.42, 20.95], [-8.04, 7.03, 20.87], [-8.3, 5.69, 22.9], [-6.04, 9.68, 22.99], [-4.01, 5.24, 7.46], [-6.01, 4.08, 6.78], [-6.01, 2.85, 8.9], [-4.01, 7.09, 9.01], [-4.01, 5.65, 11.02], [-6.01, 4.22, 10.98], [-2.0, 8.5, 13.0], [-4.01, 7.08, 13.0], [-4.01, 5.67, 15.0], [-6.01, 4.25, 15.0], [-6.01, 2.83, 17.01], [-4.01, 7.08, 17.01], [-3.99, 5.62, 18.98], [-6.0, 4.2, 19.05], [-2.05, 8.46, 21.12], [-4.03, 7.06, 20.93], [-4.11, 5.51, 22.78], [-6.22, 4.3, 23.05], [-8.02, 10.91, 7.46], [2.0, 4.08, 6.78], [2.0, 2.85, 8.9], [-0.0, 1.43, 9.01], [-8.01, 11.32, 11.02], [2.0, 4.22, 10.98], [2.0, 2.83, 13.0], [-0.0, 1.42, 13.0], [-0.0, 0.0, 15.0], [2.0, 4.25, 15.0], [2.0, 2.83, 17.01], [0.0, 1.42, 17.01], [-0.02, 0.02, 19.03], [1.99, 4.28, 18.97], [-9.96, 8.5, 20.95], [0.04, 1.45, 21.0], [-7.95, 11.23, 22.91], [2.19, 4.1, 22.96], [-0.0, 5.24, 7.46], [-2.01, 4.08, 6.78], [-2.0, 2.85, 8.9], [-0.0, 7.09, 9.01], [0.0, 5.65, 11.02], [-2.0, 4.22, 10.98], [-2.0, 2.83, 13.0], [0.0, 7.08, 13.0], [-0.0, 5.67, 15.0], [-2.0, 4.25, 15.0], [-2.0, 2.83, 17.01], [0.0, 7.08, 17.01], [-0.01, 5.7, 19.03], [-1.98, 4.23, 19.06], [-1.97, 2.86, 21.17], [0.02, 7.13, 21.01], [0.25, 5.53, 22.86], [-1.9, 4.34, 23.15], [-1.91, 7.3, 43.62], [-4.3, 8.44, 42.75], [-2.32, 8.2, 42.24], [-7.72, 7.82, 42.5], [-5.99, 8.49, 41.95], [-6.08, 10.24, 41.35], [1.69, 3.66, 40.91], [-5.68, 7.63, 40.43], [-3.18, 8.68, 39.97], [-9.75, 8.6, 39.33], [-7.91, 9.08, 39.39], [-4.12, 6.91, 39.32], [-9.1, 4.45, 38.66], [-7.38, 6.43, 38.11], [-4.66, 7.66, 37.79], [-9.62, 7.76, 37.25], [-7.88, 7.23, 36.56], [-6.79, 8.8, 36.61], [-4.94, 9.31, 36.64], [-2.23, 7.33, 35.94], [-6.44, 6.4, 35.42], [-4.42, 8.56, 35.07], [-8.63, 7.63, 34.54], [-8.59, 9.44, 33.85], [-6.74, 9.95, 33.88], [-2.98, 7.74, 33.92], [1.43, 3.41, 33.23], [-6.2, 7.3, 32.69], [-3.45, 8.51, 32.36], [-8.42, 8.62, 31.82], [-6.68, 8.08, 31.13], [-5.59, 9.65, 31.18], [-7.74, 4.49, 31.2], [-7.7, 6.29, 30.51], [-5.24, 7.28, 30.01], [-7.23, 3.77, 29.61], [-7.38, 8.47, 29.05], [-4.71, 6.51, 28.47], [-2.85, 7.04, 28.43], [-8.42, 6.52, 28.56], [-6.7, 6.12, 27.81], [-4.93, 8.12, 27.12], [-8.88, 7.32, 26.88], [-7.3, 9.49, 26.03], [-5.52, 8.95, 25.66], [-8.18, 4.61, 25.47], [-8.82, 8.28, 25.3], [-6.58, 7.11, 25.28], [-8.83, 6.98, 24.03], [0.76, 3.52, 43.62], [-1.63, 4.66, 42.75], [0.35, 4.42, 42.24], [-5.05, 4.04, 42.5], [-3.32, 4.71, 41.95], [-3.41, 6.46, 41.35], [-7.66, 5.55, 40.91], [-3.01, 3.86, 40.43], [-0.51, 4.9, 39.97], [-7.08, 4.82, 39.33], [-5.24, 5.3, 39.39], [-1.44, 3.13, 39.32], [-2.42, 6.34, 38.66], [-4.71, 2.65, 38.11], [-1.99, 3.88, 37.79], [-6.95, 3.99, 37.25], [-5.21, 3.45, 36.56], [-4.12, 5.02, 36.61], [-2.27, 5.53, 36.64], [0.45, 3.55, 35.94], [-3.77, 2.62, 35.42], [-1.74, 4.78, 35.07], [-5.96, 3.85, 34.54], [-5.92, 5.66, 33.85], [-4.07, 6.17, 33.88], [-0.3, 3.96, 33.92], [-7.92, 5.3, 33.23], [-3.53, 3.52, 32.69], [-0.78, 4.74, 32.36], [-5.75, 4.84, 31.82], [-4.01, 4.3, 31.13], [-2.92, 5.87, 31.18], [-1.06, 6.38, 31.2], [-5.03, 2.51, 30.51], [-2.53, 3.52, 29.97], [-0.5, 5.58, 29.64], [-4.76, 4.72, 29.17], [-2.09, 2.75, 28.41], [-0.16, 3.15, 28.13], [-5.81, 2.96, 28.48], [-4.04, 2.41, 27.82], [-2.26, 4.4, 27.16], [-6.25, 3.69, 26.87], [-4.55, 5.55, 26.68], [-2.95, 5.08, 25.62], [-1.74, 6.61, 25.53], [-6.18, 5.3, 25.58], [-3.98, 3.41, 25.25], [-4.38, 6.04, 24.44], [-8.59, 5.41, 43.62], [-10.98, 6.55, 42.75], [-9.0, 6.31, 42.24], [1.63, 5.93, 42.5], [-0.64, 0.94, 41.95], [-0.74, 2.68, 41.35], [-0.98, 7.44, 40.91], [3.67, 5.74, 40.43], [-9.86, 6.79, 39.97], [-0.4, 6.71, 39.33], [-2.56, 1.52, 39.39], [-6.79, 10.69, 39.32], [0.25, 2.56, 38.66], [1.97, 4.54, 38.11], [-11.34, 5.77, 37.79], [-0.27, 5.88, 37.25], [1.47, 5.34, 36.56], [-1.45, 1.24, 36.61], [0.4, 1.75, 36.64], [-8.91, 5.44, 35.94], [2.91, 4.51, 35.42], [-11.1, 6.67, 35.07], [0.72, 5.74, 34.54], [-3.25, 1.88, 33.85], [-1.4, 2.39, 33.88], [-9.65, 5.85, 33.92], [-1.24, 7.19, 33.23], [3.15, 5.41, 32.69], [-10.13, 6.63, 32.36], [0.93, 6.73, 31.82], [2.67, 6.19, 31.13], [-0.24, 2.09, 31.18], [1.61, 2.6, 31.2], [1.65, 4.4, 30.51], [-7.86, 11.03, 30.0], [-9.84, 7.5, 29.63], [1.95, 6.63, 29.08], [-7.52, 10.25, 28.44], [-9.52, 5.05, 28.33], [0.9, 4.78, 28.45], [2.66, 4.3, 27.9], [-11.55, 6.2, 27.18], [0.41, 5.63, 26.93], [-1.89, 1.96, 26.35], [-0.06, 1.74, 25.99], [1.36, 3.0, 25.63], [0.03, 7.26, 25.77], [-0.01, 0.85, 24.39], [0.63, 6.58, 24.2]], "relaxed_positions_A": [[-8.02, 5.24, 7.46], [-6.01, 9.75, 6.78], [-6.01, 8.52, 8.9], [-8.02, 7.09, 9.01], [-8.01, 5.65, 11.02], [-6.01, 9.89, 10.98], [-6.01, 8.5, 13.0], [-8.01, 7.08, 13.0], [-8.01, 5.67, 15.0], [-6.01, 9.92, 15.0], [-6.01, 8.5, 17.01], [-8.01, 7.08, 17.01], [-8.02, 5.59, 18.95], [-6.04, 9.9, 19.01], [-6.05, 8.4, 20.96], [-8.05, 7.01, 20.89], [-8.32, 5.67, 22.9], [-6.06, 9.65, 23.02], [-4.01, 5.24, 7.46], [-6.01, 4.08, 6.78], [-6.01, 2.85, 8.9], [-4.01, 7.09, 9.01], [-4.01, 5.65, 11.02], [-6.01, 4.22, 10.98], [-2.0, 8.5, 13.0], [-4.01, 7.08, 13.0], [-4.01, 5.67, 15.0], [-6.01, 4.25, 15.0], [-6.01, 2.83, 17.01], [-4.01, 7.08, 17.01], [-3.98, 5.62, 18.98], [-6.0, 4.2, 19.05], [-2.03, 8.45, 21.08], [-4.02, 7.06, 20.95], [-4.12, 5.52, 22.81], [-6.24, 4.28, 23.08], [-8.02, 10.91, 7.46], [2.0, 4.08, 6.78], [2.0, 2.85, 8.9], [-0.0, 1.43, 9.01], [-8.01, 11.32, 11.02], [2.0, 4.22, 10.98], [2.0, 2.83, 13.0], [0.0, 1.42, 13.0], [0.0, 0.0, 15.0], [2.0, 4.25, 15.0], [2.0, 2.83, 17.01], [0.0, 1.42, 17.01], [-0.01, 0.02, 19.02], [1.99, 4.28, 18.99], [-9.95, 8.49, 20.96], [0.04, 1.45, 21.02], [-7.96, 11.25, 22.92], [2.19, 4.1, 23.0], [-0.0, 5.24, 7.46], [-2.01, 4.08, 6.78], [-2.0, 2.85, 8.9], [-0.0, 7.09, 9.01], [0.0, 5.65, 11.02], [-2.0, 4.22, 10.98], [-2.0, 2.83, 13.0], [0.0, 7.08, 13.0], [0.0, 5.67, 15.0], [-2.0, 4.25, 15.0], [-2.0, 2.83, 17.01], [0.0, 7.08, 17.01], [-0.0, 5.7, 19.02], [-1.97, 4.23, 19.07], [-1.97, 2.87, 21.16], [0.04, 7.12, 21.03], [0.24, 5.55, 22.9], [-1.89, 4.33, 23.2], [-1.94, 7.34, 43.63], [-4.32, 8.49, 42.76], [-2.34, 8.24, 42.25], [-7.74, 7.86, 42.51], [-6.01, 8.54, 41.96], [-6.1, 10.28, 41.36], [1.67, 3.71, 40.93], [-5.7, 7.68, 40.44], [-3.2, 8.73, 39.98], [-9.77, 8.64, 39.35], [-7.93, 9.12, 39.4], [-4.14, 6.95, 39.33], [-9.12, 4.5, 38.68], [-7.4, 6.47, 38.13], [-4.68, 7.71, 37.8], [-9.64, 7.81, 37.26], [-7.91, 7.27, 36.58], [-6.81, 8.84, 36.62], [-4.96, 9.35, 36.65], [-2.25, 7.37, 35.95], [-6.46, 6.45, 35.43], [-4.44, 8.6, 35.08], [-8.66, 7.68, 34.55], [-8.62, 9.48, 33.86], [-6.76, 9.99, 33.89], [-3.0, 7.78, 33.93], [1.41, 3.46, 33.25], [-6.22, 7.34, 32.7], [-3.47, 8.56, 32.37], [-8.44, 8.66, 31.83], [-6.7, 8.12, 31.14], [-5.61, 9.69, 31.19], [-7.76, 4.54, 31.21], [-7.72, 6.34, 30.52], [-5.25, 7.33, 30.04], [-7.24, 3.8, 29.64], [-7.41, 8.52, 29.09], [-4.7, 6.57, 28.48], [-2.83, 7.07, 28.47], [-8.43, 6.59, 28.53], [-6.71, 6.18, 27.91], [-4.93, 8.13, 27.15], [-8.9, 7.39, 26.9], [-7.27, 9.54, 26.1], [-5.51, 9.02, 25.68], [-8.19, 4.67, 25.51], [-8.76, 8.28, 25.25], [-6.64, 7.12, 25.31], [-8.87, 6.94, 24.04], [0.74, 3.56, 43.63], [-1.65, 4.71, 42.76], [0.33, 4.46, 42.25], [-5.07, 4.08, 42.51], [-3.34, 4.76, 41.96], [-3.43, 6.5, 41.36], [-7.68, 5.6, 40.93], [-3.03, 3.9, 40.44], [-0.53, 4.95, 39.98], [-7.1, 4.87, 39.35], [-5.26, 5.35, 39.4], [-1.46, 3.18, 39.33], [-2.44, 6.38, 38.68], [-4.73, 2.69, 38.13], [-2.01, 3.93, 37.8], [-6.97, 4.03, 37.26], [-5.23, 3.49, 36.58], [-4.14, 5.06, 36.62], [-2.29, 5.57, 36.65], [0.42, 3.59, 35.95], [-3.79, 2.67, 35.43], [-1.77, 4.82, 35.08], [-5.98, 3.9, 34.55], [-5.94, 5.7, 33.86], [-4.09, 6.21, 33.89], [-0.33, 4.0, 33.93], [-7.94, 5.35, 33.25], [-3.55, 3.56, 32.7], [-0.8, 4.78, 32.37], [-5.77, 4.88, 31.83], [-4.03, 4.34, 31.14], [-2.94, 5.91, 31.19], [-1.08, 6.42, 31.21], [-5.05, 2.56, 30.52], [-2.55, 3.57, 29.99], [-0.52, 5.62, 29.68], [-4.77, 4.77, 29.18], [-2.08, 2.81, 28.42], [-0.16, 3.2, 28.2], [-5.8, 3.01, 28.48], [-4.05, 2.46, 27.86], [-2.27, 4.45, 27.18], [-6.27, 3.75, 26.89], [-4.56, 5.6, 26.7], [-2.92, 5.17, 25.63], [-1.74, 6.7, 25.58], [-6.15, 5.32, 25.55], [-4.0, 3.47, 25.28], [-4.38, 6.08, 24.46], [-8.61, 5.45, 43.63], [-11.0, 6.6, 42.76], [-9.02, 6.35, 42.25], [1.61, 5.97, 42.51], [-0.66, 0.98, 41.96], [-0.76, 2.73, 41.36], [-1.0, 7.49, 40.93], [3.65, 5.79, 40.44], [-9.88, 6.84, 39.98], [-0.42, 6.76, 39.35], [-2.59, 1.57, 39.4], [-6.81, 10.73, 39.33], [0.23, 2.61, 38.68], [1.95, 4.58, 38.13], [-11.36, 5.82, 37.8], [-0.29, 5.92, 37.26], [1.45, 5.38, 36.58], [-1.47, 1.28, 36.62], [0.38, 1.79, 36.65], [-8.93, 5.48, 35.95], [2.89, 4.56, 35.43], [-11.12, 6.71, 35.08], [0.7, 5.79, 34.55], [-3.27, 1.92, 33.86], [-1.42, 2.43, 33.89], [-9.68, 5.89, 33.93], [-1.26, 7.23, 33.25], [3.13, 5.45, 32.7], [-10.15, 6.67, 32.37], [0.91, 6.77, 31.83], [2.65, 6.23, 31.14], [-0.27, 2.14, 31.19], [1.59, 2.65, 31.21], [1.63, 4.45, 30.52], [-7.88, 11.08, 30.02], [-9.87, 7.53, 29.67], [1.93, 6.68, 29.11], [-7.5, 10.3, 28.45], [-9.52, 5.08, 28.35], [0.91, 4.83, 28.45], [2.66, 4.36, 27.93], [-11.56, 6.26, 27.22], [0.4, 5.69, 26.95], [-1.9, 2.01, 26.39], [-0.04, 1.78, 25.98], [1.39, 2.99, 25.65], [0.06, 7.34, 25.78], [-0.02, 0.85, 24.42], [0.64, 6.62, 24.22]], "largest_force_eV_per_A": 0.036}, "notes_on_the_results": {"warnings": ["The joined cell has rearranged, moving an atom of O in Nb₂O₅ by 2.2 Å, and another search could end elsewhere.", "The crystals have begun to react or mix, and the values include that. These atoms have lost at least half of their shortest bonds to their own crystal, and are bonded to the other: 1 O of Nb₂O₅ (from Nb to Al)."]}, "run_times": ["structure search with the learned potential PET-MAD and D3 (219 atoms): 563 s on 16 vCPUs (AMD EPYC).", "r²SCAN+rVV10 potentials and edges of a bulk crystal in our DFT code, 2 runs (2 to 14 atoms): 4 to 8 s each on 16 vCPUs (AMD EPYC, Intel Xeon).", "HSE06 band edges of a bulk crystal in our DFT code, 2 runs (2 to 14 atoms): 6 to 19 s each on 16 vCPUs (AMD EPYC, Intel Xeon).", "r²SCAN+rVV10 relaxation of a slab in our DFT code, 3 runs (72 to 219 atoms): 48 to 565 s each on 16 vCPUs (AMD EPYC, Intel Xeon).", "r²SCAN+rVV10 single point of a slab in our DFT code, 3 runs (72 to 219 atoms): 110 to 486 s each on 16 vCPUs (Intel Xeon)."]}